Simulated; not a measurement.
{"formula": "SrPdAg4", "space_group": "P-6m2", "property": "orbital make-up of the electronic states", "method": {"name": "r²SCAN, with Löwdin's projections of the states", "program": "our DFT code", "known_error": "In our tests on 61 crystals, our DFT code and VASP agreed within 0.05 eV on a centre and 1 point on a share nine times in ten, but another choice of orbitals often changes a share by 10 to 60% of itself, and typically moves a centre by 0.1 eV, or by 0.3 for an early metal's d and 0.7 for a metal's p."}, "notes": ["Our DFT code projects the states on free atoms' orbitals, made orthogonal by Löwdin's method, and our own script averages over energy, so counts and shares are approximate.", "A shell's centre is the mean energy of the middle 80% of its filled states, over all its element's atoms, and its marks are the means around their 10% and 90% points. Its count includes its share of the bonds, so a formally empty shell has one too.", "Energies are from the Fermi level, and states are counted down to −12 eV. A shell may have gaps between its marks, so its centre is a mean and needn't be a level. Weight in a distant band can pull a mark far out, and the centre too.", "Densities of states are of both spins, and are converged to about 5%, except beside narrow peaks and in dips. Those at the Fermi level are averaged over about 0.1 eV, so beside a steep edge they take in its tail.", "The empty d shell of Sr is projected on for the shares, and not for the counts.", "The d shell of Sr is wide enough to take in part of the neighbours' states, so its weight at the Fermi level can be too high."], "caution": "Some of these results are doubtful; see the notes after them.", "values": {"filled_shells": {"Pd 4d": {"electrons_per_atom": 9.6, "centre_eV": -2.37, "lower_mark_eV": -4.4, "upper_mark_eV": -1.7}, "Ag 4d": {"electrons_per_atom": 9.9, "centre_eV": -4.9, "lower_mark_eV": -6.0, "upper_mark_eV": -3.6}}, "states_at_the_fermi_level_per_eV_per_atom": 0.29, "mean_states_per_eV_per_atom_in_ranges_from_the_fermi_level": {"−1.5 to 0 eV": 0.27, "−0.3 to 0 eV": 0.26, "0 to 0.3 eV": 0.31, "0 to 1.5 eV": 0.42}, "shares_at_the_fermi_level_percent": {"Sr 4d": 18, "Ag 4d": 9, "Pd 4d": 9, "the rest": 64}, "states_at_the_fermi_level_per_eV_per_atom_of_its_element": {"Sr 4d": 0.31, "Pd 4d": 0.15, "Ag 4d": 0.039}}, "structure": {"cell": {"a": 5.611, "c": 4.58}, "sites": [["Sr", "1a", 0, 0, 0], ["Pd", "1c", "1/3", "2/3", 0], ["Ag", "1e", "2/3", "1/3", 0], ["Ag", "3k", 0.4991, 0.5009, 0.5]], "relaxed_in": "r²SCAN", "starting_structure": "a guess, made by putting other elements into another crystal's structure, and relaxing or resizing it with learned potentials"}, "ground_state": {"method": "r²SCAN", "program": "our DFT code", "energy_above_hull_meV_per_atom": 0, "magnetic_order": "none"}, "notes_on_the_results": {"notes": ["Within 1.5 eV of the Fermi level the density of states, per eV and atom and averaged over about 0.1 eV, is highest (0.60) at +1.40 eV. Within 1.5 eV of the Fermi level it is lowest (0.20) at −1.30 eV.", "The rest of the states lies in shells that aren't named, such as most elements' outer s, or in no orbital, as between the atoms. At the Fermi level it is so large that the named shells are a poor description. Most metals' empty p shells aren't projected on, so their neighbours' counts and shares take in part of that weight."]}, "run_times": {"this_property": ["Our DFT code, r²SCAN single point with density of states, 2 runs (6 atoms, 392 k-points, 14×14×14 k-mesh for the density of states): 56 to 68 s each on 4 vCPUs (AMD EPYC).", "Of these, the runs added for the analysis of the shells (methods run: r²SCAN) used 3.7 vCPU-minutes.", "Of these, the runs added for the analysis of the Fermi level (methods run: r²SCAN) used 4.5 vCPU-minutes.", "A calculation may also rest on runs that weren't added for it."]}}